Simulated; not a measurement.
{"formula": "ZrNb3(PO4)6", "space_group": "R3", "property": "Bader charges", "method": {"name": "r²SCAN, with Bader's analysis of the density", "program": "our DFT code", "known_error": "In our tests on over 100 crystals, our DFT code's and VASP's mean charges of an element differed by 0.01 e in the median, and by about 0.3 e at most, in perchlorates, where our DFT code's match a calculation with all the electrons."}, "notes": ["Sites are numbered by element in the order of the structure's list, and are given only where an element's atoms differ by 0.05 e or more.", "A Bader charge is not an oxidation state: in a salt it's usually smaller, and in an alloy it also counts how the atoms share the space.", "Our own script averages the atoms' charges, and gives any maximum of the density on a bond between two like atoms of a non-metal or metalloid to those atoms.", "The remaining notes are on the crystal's structure and ground state.", "r²SCAN can choose the wrong magnetic order, or give one to a crystal that really has none."], "caution": "The crystal's structure or ground state is in some doubt; see the notes after the results.", "values": {"mean_charges_e": {"Zr": 2.84, "Nb": 2.92, "P": 3.92, "O": -1.46}, "charges_of_unlike_sites_e": {"Nb1": 3.02, "Nb2": 2.98, "Nb3": 2.77, "O1": -1.46, "O2": -1.42, "O3": -1.52, "O4": -1.46, "O5": -1.43, "O6": -1.5, "O7": -1.45, "O8": -1.48}, "mean_basin_volumes_Å3": {"Zr": 10.0, "Nb": 9.3, "P": 2.8, "O": 16.7}}, "structure": {"cell": {"a": 8.784, "c": 22.283}, "sites": [["Zr", "3a", 0, 0, 0.0003], ["Nb", "3a", 0, 0, 0.2186], ["Nb", "3a", 0, 0, 0.502], ["Nb", "3a", 0, 0, 0.7189], ["P", "9b", 0.0492, 0.3834, 0.7769], ["P", "9b", 0.0566, 0.6747, 0.2776], ["O", "9b", 0.0066, 0.8222, 0.5547], ["O", "9b", 0.0257, 0.8314, 0.2683], ["O", "9b", 0.0431, 0.2083, 0.056], ["O", "9b", 0.042, 0.2075, 0.7691], ["O", "9b", 0.154, 0.4728, 0.1207], ["O", "9b", 0.1596, 0.7072, 0.6172], ["O", "9b", 0.1606, 0.4748, 0.833], ["O", "9b", 0.1706, 0.7117, 0.3332]], "relaxed_in": "r²SCAN", "starting_structure": "a guess, made by putting other elements into another crystal's structure, and relaxing or resizing it with learned potentials"}, "ground_state": {"method": "r²SCAN", "program": "our DFT code", "energy_above_hull_meV_per_atom": 0, "magnetic_order": "ferromagnetic"}, "notes_on_the_results": {"notes": ["The basins leave out 8% of the cell, where the density is under 0.001 electrons per bohr³.", "The remaining notes are on the crystal's structure and ground state.", "Without a U, the gap in r²SCAN of a compound with moments on an open d shell can be several times too narrow."]}, "run_times": {"this_property": ["Our DFT code, r²SCAN single point with Bader charges (34 atoms, 98 k-points, spin-polarised): 65 s on 16 vCPUs (AMD EPYC)."]}}